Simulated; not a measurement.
{"formula": "Ag2UO2(PO4)2", "space_group": "C2/m", "property": "orbital make-up of the electronic states", "method": {"name": "r²SCAN, with Löwdin's projections of the states", "program": "our DFT code", "known_error": "In our tests on 61 crystals, our DFT code and VASP agreed within 0.05 eV on a centre and 1 point on a share nine times in ten, but another choice of orbitals often changes a share by 10 to 60% of itself, and typically moves a centre by 0.1 eV, or by 0.3 for an early metal's d and 0.7 for a metal's p."}, "notes": ["Our DFT code projects the states on free atoms' orbitals, made orthogonal by Löwdin's method, and our own script averages over energy, so counts and shares are approximate.", "A shell's centre is the mean energy of the middle 80% of its filled states, over all its element's atoms, and its marks are the means around their 10% and 90% points. Its count includes its share of the bonds, so a formally empty shell has one too.", "What a shell has below the lowest energy that is counted, as in the 2s bands of N, O and F, is left out, so its count can be short.", "Energies are from the valence-band top, and states are counted down to −12 eV. A shell may have gaps between its marks, so its centre is a mean and needn't be a level. Weight in a distant band can pull a mark far out, and the centre too.", "In reality the 5f states of U are much changed by spin–orbit coupling and by correlation, which are left out, so their figures are only a rough guide.", "The shares of the highest filled and the lowest empty state are means over any states that are degenerate with them. Those within 0.3 eV can differ, since a flatter band nearby can outweigh that state.", "The rest of the states lies in shells that aren't named, such as most elements' outer s, or in no orbital, as between the atoms. Most metals' empty p shells aren't projected on, so their neighbours' counts and shares take in part of that weight.", "The d shell of U is wide enough to take in part of the neighbours' states, so its weight in the filled states can be too high.", "The remaining notes are on the crystal's structure and ground state.", "r²SCAN can choose the wrong magnetic order, or give one to a crystal that really has none."], "caution": "The crystal's structure or ground state is in some doubt; see the notes after the results.", "values": {"filled_shells": {"Ag 4d": {"electrons_per_atom": 9.4, "centre_eV": -2.86, "lower_mark_eV": -5.3, "upper_mark_eV": -1.1}, "U 6d": {"electrons_per_atom": 1.6, "centre_eV": -4.01, "lower_mark_eV": -6.7, "upper_mark_eV": -2.3}, "U 5f": {"electrons_per_atom": 2.5, "centre_eV": -2.21, "lower_mark_eV": -4.2, "upper_mark_eV": -0.9}, "P 3p": {"electrons_per_atom": 1.0, "centre_eV": -5.52, "lower_mark_eV": -6.9, "upper_mark_eV": -2.6}, "O 2p": {"electrons_per_atom": 4.8, "centre_eV": -3.3, "lower_mark_eV": -6.7, "upper_mark_eV": -1.0}}, "shares_within_0.3_eV_of_the_valence_band_top_percent": {"O 2p": 55, "Ag 4d": 37, "U 5f": 1, "P 3p": 1, "the rest": 5}, "shares_within_0.3_eV_of_the_conduction_band_bottom_percent": {"Ag 4d": 48, "O 2p": 44, "U 5f": 1, "P 3p": 1, "the rest": 5}, "shares_of_the_highest_filled_state_percent": {"O 2p": 58, "Ag 4d": 37, "the rest": 4}, "shares_of_the_lowest_empty_state_percent": {"Ag 4d": 51, "O 2p": 40, "P 3p": 1, "U 5f": 1, "the rest": 6}}, "structure": {"cell": {"a": 14.067, "b": 6.13, "c": 5.293, "beta": 105.11}, "sites": [["Ag", "4e", 0.25, 0.25, 0], ["U", "2c", 0, 0, 0.5], ["P", "4i", 0.3567, 0, 0.5736], ["O", "4i", 0.0849, 0, 0.8186], ["O", "4i", 0.2877, 0, 0.2895], ["O", "4i", 0.2891, 0, 0.7652], ["O", "8j", 0.0838, 0.2901, 0.3833]], "relaxed_in": "r²SCAN", "starting_structure": "a guess, made by putting other elements into another crystal's structure, and relaxing or resizing it with learned potentials"}, "ground_state": {"method": "r²SCAN", "program": "our DFT code", "energy_above_hull_meV_per_atom": 0, "magnetic_order": "antiferromagnetic"}, "notes_on_the_results": {"notes": ["The remaining notes are on the crystal's structure and ground state.", "Without a U, the gap in r²SCAN of a compound with moments on an open d shell can be several times too narrow."]}, "run_times": {"this_property": ["Our DFT code, r²SCAN single point with density of states (30 atoms, 6×6×6 k-mesh, 10×10×10 k-mesh for the density of states, spin-polarised): 15 min on 16 vCPUs (Intel Xeon)."]}}